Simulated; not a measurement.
{"material": "Pnnm In₄Se₃(010) on Fm-3m MgSe(100)", "family": "junctions of semiconductors and insulators", "design": {"substrate": "MgSe", "film": "In4Se3", "fit": 1}, "method": "One abrupt interface between two stoichiometric slabs in vacuum, at 0 K, with the film strained to the substrate. Indices are on the axes of each space group's standard setting. Each crystal was relaxed beforehand in r²SCAN+rVV10 in VASP. The learned potential PET-MAD ranked its faces and endings, and with D3 chose the arrangement, and but for magnetic metals and some other magnets set the film's thinning and inner displacements and each slab's far face, which DFT holds as they are. r²SCAN+rVV10 in our DFT code (PAW, 480 eV, dipole correction) relaxed up to 6 Å on each side of the interface, and the same atoms of each slab alone, for up to three pairs of endings. The values are those of the pair with the highest work of separation less the cost of its two cuts, which is the potential's less what the bare slabs gain in DFT. Band edges are those of the unstrained bulk crystals in HSE06, plus any spin–orbit shift from r²SCAN in VASP, lined up by the atoms' potentials in each slab's middle, and followed to the interface along any field there.", "check_against_measurements": {"summary": "The valence offsets were compared with published measurements on 103 pairs, whatever face was measured, and the conduction offsets on 40, many of them derived from measured gaps. They were 0.91 and 0.93 eV off (root mean square). Half of the valence offsets were within 0.38 eV, but 19 missed by over 1 eV, and the worst by 3.9 eV. Sorted afterwards, those with a face that is said to be made neutral by a partly filled plane, or with a warning of a field, did no better than predicting no change, and those with a gap of over 6 eV were about 1.2 eV off. The work and the dipole are unchecked. About a fifth of the library was added after this comparison: most of its magnets, ordered alloys and semimetals, every crystal of over 24 atoms, and those with Pr, Nd or a noble gas.", "properties": {"valence offset": {"bar": "missed, with a mean error in a change of 0.92 eV, against a bar of 0.35 and 1.76 for predicting no change", "least_change_taken_as_resolved": "0.95 eV"}, "conduction offset": {"bar": "missed, with a mean error in a change of 0.70 eV, against a bar of 0.35 and 1.42 for predicting no change", "least_change_taken_as_resolved": "0.95 eV"}}}, "known_limit": "Our DFT code often warns that a k-mesh, which is shifted off Γ, lacks the crystal's symmetry. For 107 bulk crystals with that warning, the HSE06 gaps were within 0.1 eV of VASP's. Its effect on the slabs is untested.", "warnings": ["Only those faces of In₄Se₃ that have small cells were tried, so it may have one of lower energy.", "Nothing tests how far the two crystals would react in time, or whether this interface could be grown. Other faces, endings or oxygen contents can give very different values."], "substrate": {"formula": "MgSe", "space_group": "Fm-3m", "lattice_lengths_A": [5.451, 5.451, 5.451], "face": "(100)", "cells_in_the_ending": 1, "outer_planes_before_relaxing": "MgSe, MgSe at 2.7 Å", "on_the_relaxed_bare_face": "each element's outermost atom lies at a depth of 0.0 Å for Se and 0.2 Å for Mg", "hse06_gap_eV": 2.54, "r2scan_rvv10_gap_without_spin_orbit_coupling_eV": 2.47, "spin_orbit_coupling_included": true, "bare_ionisation_energy_eV": 5.5, "bare_electron_affinity_eV": 2.96}, "film": {"formula": "In4Se3", "space_group": "Pnnm", "lattice_lengths_A": [12.372, 15.444, 4.085], "face": "(010)", "cells_in_the_ending": 1, "outer_planes_before_relaxing": "InSe, In at 1.7 Å, Se at 2.6 Å", "on_the_relaxed_bare_face": "each element's outermost atom lies at a depth of 0.0 Å for Se and 0.4 Å for In", "note": "The lattice lengths are the unstrained crystal's, and the bare levels the strained film's.", "hse06_gap_eV": 0.62, "r2scan_rvv10_gap_without_spin_orbit_coupling_eV": 0.45, "spin_orbit_coupling_included": true, "bare_ionisation_energy_eV": 4.83, "bare_electron_affinity_eV": 4.21}, "fit": "3 cells of In₄Se₃(010) on 10 of MgSe(100), with [100] along [01-2], in 148.6 Å² and 266 atoms; the film is strained by −0.5% and −1.5% in the plane and +1.2% along its normal", "values": {"valence_offset_eV": 0.87, "conduction_offset_eV": -1.05, "work_of_separation_J_per_m2": 0.25, "shortest_distance_across_A": 2.77, "interface_dipole_eV": 0.2, "alignment": "straddling (type I), with the lower conduction edge in In₄Se₃ and the higher valence edge in In₄Se₃"}, "standard_errors": {}, "definitions": {"valence_offset_eV": "The film's valence edge less the substrate's.", "conduction_offset_eV": "The film's conduction edge less the substrate's.", "work_of_separation_J_per_m2": "The energy to part the interface into two relaxed slabs, with the film still strained.", "shortest_distance_across_A": "The shortest distance between an atom of the substrate and one of the film.", "interface_dipole_eV": "How far joining raises the film's levels against the substrate's, from where a common vacuum level puts them."}, "search": ["the learned potential PET-MAD, with D3's dispersion, relaxed 32 placings, and has a work of separation of 0.27 J/m² for this one", "MgSe ends, before relaxing and in one cell of its face, in MgSe, MgSe at 2.7 Å", "In₄Se₃ ends, before relaxing and in one cell of its face, in InSe, In at 1.7 Å, Se at 2.6 Å"], "other_endings": [], "bonding": "shortest distance across 2.77 Å (Se–Mg, the film's atom first); contacts within 1.17 times their covalent radii and 0.7 Å of both atoms' shortest: Se–Mg 2.0 per nm² at 2.77–2.92 Å, In–Mg 0.7 per nm² at 3.24 Å", "structure": {"cell_A": [[3.854, 11.563, 0.0], [-11.563, 3.854, 0.0], [0.0, 0.0, 60.48]], "symbols": "Mg Se Mg Se Mg Se Mg Se Mg Se Mg Se Mg Se Mg Se Mg Se Mg Se Mg Se Mg Se Mg Se Mg Se Mg Se Mg Se Mg Se Mg Se Mg Se Mg Se Mg Se Mg Se Mg Se Mg Se Mg Se Mg Se Mg Se Mg Se Mg Se Mg Se Mg Se Mg Se Mg Se Mg Se Mg Se Mg Se Mg Se Mg Se Mg Se Mg Se Mg Se Mg Se Mg Se Mg Se Mg Se Mg Se Mg Se Mg Se Mg Se Mg Se Mg Se Mg Se Mg Se Mg Se Mg Se Mg Se Mg Se Mg Se Mg Se Mg Se Mg Se Mg Se Mg Se Mg Se Mg Se Mg Se Mg Se Mg Se Mg Se Mg Se In Se In Se In In Se Se In In Se In Se In In Se In Se In In Se Se In In Se In Se In In Se In Se In In Se Se In In Se In Se In In Se In Se In In Se Se In In Se In Se In In Se In Se In In Se Se In In Se In Se In In Se In Se In In Se Se In In Se In Se In In Se In Se In In Se Se In In Se In Se In In Se In Se In In Se Se In In Se In Se In In Se In Se In In Se Se In In Se In Se In", "substrate_atoms": 140, "positions_from_the_learned_potential_A": [[-7.7, 7.71, 8.04], [-5.78, 5.77, 7.83], [-5.78, 5.78, 10.57], [-7.71, 7.71, 10.67], [-7.71, 7.71, 13.36], [-5.78, 5.78, 13.36], [-5.78, 5.78, 16.09], [-7.71, 7.71, 16.09], [-7.71, 7.71, 18.81], [-5.78, 5.78, 18.81], [-5.78, 5.81, 21.57], [-7.73, 7.71, 21.51], [-7.72, 3.87, 24.04], [-5.79, 5.82, 24.33], [-7.7, 11.56, 8.04], [-5.78, 9.63, 7.83], [-5.78, 9.64, 10.57], [-7.71, 11.56, 10.67], [-7.71, 11.56, 13.36], [-5.78, 9.64, 13.36], [-5.78, 9.64, 16.09], [-7.71, 11.56, 16.09], [-7.71, 11.56, 18.81], [-5.78, 9.64, 18.81], [-5.77, 9.66, 21.61], [-7.72, 11.55, 21.49], [-7.71, 7.75, 24.12], [-5.82, 9.64, 24.37], [-7.7, 15.41, 8.04], [-5.78, 13.48, 7.83], [-5.78, 13.49, 10.57], [3.85, 11.56, 10.67], [-7.71, 15.42, 13.36], [-5.78, 13.49, 13.36], [-5.78, 13.49, 16.09], [-7.71, 15.42, 16.09], [3.85, 11.56, 18.81], [-5.78, 13.49, 18.81], [-5.77, 13.48, 21.54], [-0.0, 0.01, 21.55], [-7.72, 11.55, 24.1], [-5.76, 13.5, 24.19], [-3.85, 7.71, 8.04], [-1.92, 5.77, 7.83], [-1.93, 5.78, 10.57], [-3.86, 7.71, 10.67], [-3.85, 7.71, 13.36], [-1.93, 5.78, 13.36], [-1.93, 5.78, 16.09], [-3.85, 7.71, 16.09], [-3.85, 7.71, 18.81], [-1.93, 5.78, 18.81], [-1.93, 5.8, 21.58], [-3.87, 7.71, 21.5], [-3.86, 3.96, 24.07], [-1.94, 5.78, 24.36], [-3.85, 11.56, 8.04], [-1.92, 9.63, 7.83], [-1.93, 9.64, 10.57], [-3.86, 11.56, 10.67], [-3.85, 11.56, 13.36], [-1.93, 9.64, 13.36], [-1.93, 9.64, 16.09], [-3.85, 11.56, 16.09], [-3.85, 11.56, 18.81], [-1.93, 9.64, 18.81], [-1.94, 9.66, 21.61], [-3.83, 11.57, 21.57], [-3.88, 7.74, 24.12], [-1.98, 9.61, 24.35], [-7.7, 3.85, 8.04], [-1.92, 13.48, 7.83], [-5.78, 1.93, 10.57], [-7.71, 3.85, 10.67], [-7.71, 3.85, 13.36], [-1.93, 13.49, 13.36], [-1.93, 13.49, 16.09], [-7.71, 3.85, 16.09], [-7.71, 3.85, 18.81], [-1.93, 13.49, 18.81], [-1.91, 13.48, 21.58], [-7.69, 3.87, 21.47], [-3.89, 11.58, 24.34], [-5.72, 2.03, 24.37], [0.01, 3.85, 8.04], [-9.63, 5.77, 7.83], [-9.64, 5.78, 10.57], [-0.0, 3.85, 10.67], [0.0, 3.85, 13.36], [-9.64, 5.78, 13.36], [-9.64, 5.78, 16.09], [0.0, 3.85, 16.09], [0.0, 3.85, 18.81], [-9.64, 5.78, 18.81], [-9.64, 5.77, 21.56], [-0.0, 3.84, 21.51], [-7.73, 15.29, 24.26], [-9.6, 5.77, 24.39], [0.01, 7.71, 8.04], [-9.63, 9.63, 7.83], [-9.64, 9.64, 10.57], [-0.0, 7.71, 10.67], [0.0, 7.71, 13.36], [-9.64, 9.64, 13.36], [-9.64, 9.64, 16.09], [0.0, 7.71, 16.09], [-0.0, 7.71, 18.81], [-9.64, 9.64, 18.81], [1.92, 5.79, 21.59], [-0.02, 7.7, 21.5], [-0.0, 3.91, 24.1], [1.9, 5.77, 24.37], [0.01, 11.56, 8.04], [1.93, 9.63, 7.83], [1.93, 9.64, 10.57], [-0.0, 11.56, 10.67], [0.0, 11.56, 13.36], [1.93, 9.64, 13.36], [1.93, 9.64, 16.09], [0.0, 11.56, 16.09], [0.0, 11.56, 18.81], [1.93, 9.64, 18.81], [1.92, 9.64, 21.58], [0.0, 11.58, 21.59], [-0.03, 7.7, 24.11], [1.9, 9.55, 24.26], [-3.85, 3.85, 8.04], [-1.92, 1.92, 7.83], [-1.93, 1.93, 10.57], [-3.86, 3.85, 10.67], [-3.85, 3.85, 13.36], [-1.93, 1.93, 13.36], [-1.93, 1.93, 16.09], [-3.85, 3.85, 16.09], [-3.85, 3.85, 18.81], [-1.93, 1.93, 18.81], [-1.92, 1.9, 21.57], [-3.83, 3.85, 21.49], [-0.02, 11.48, 24.31], [-1.84, 1.93, 24.43], [-6.92, 10.44, 52.29], [-7.82, 7.71, 52.65], [-5.98, 6.83, 51.01], [-5.17, 9.26, 49.98], [-6.39, 5.54, 48.59], [-7.1, 9.87, 48.15], [-4.03, 12.65, 48.07], [-7.89, 7.47, 47.33], [-7.13, 3.35, 47.01], [-6.34, 12.14, 46.75], [-9.0, 4.18, 45.25], [-6.07, 6.45, 44.91], [-5.17, 9.25, 44.87], [-5.95, 13.34, 44.28], [-7.05, 10.02, 43.19], [-3.98, 12.83, 42.6], [-6.94, 4.06, 42.56], [-7.86, 7.62, 42.23], [-6.6, 11.38, 40.82], [-5.89, 7.11, 40.46], [-8.96, 4.29, 40.16], [-5.11, 9.43, 39.5], [-5.9, 13.53, 39.2], [-6.59, 4.96, 38.84], [-4.01, 12.76, 37.44], [-6.94, 10.48, 37.1], [-7.84, 7.68, 37.05], [-7.05, 3.6, 36.47], [-5.95, 6.91, 35.37], [-9.02, 4.11, 34.79], [-6.07, 12.88, 34.74], [-5.15, 9.32, 34.41], [-6.35, 5.69, 32.92], [-7.14, 9.78, 32.64], [-4.06, 12.58, 32.31], [-7.88, 7.51, 31.59], [-7.08, 3.42, 31.5], [-6.44, 11.99, 31.07], [-8.93, 4.1, 29.66], [-5.96, 13.29, 28.66], [-4.01, 12.45, 27.12], [-6.72, 3.65, 27.2], [-3.06, 9.15, 52.29], [-3.97, 6.43, 52.65], [-2.12, 5.55, 51.01], [-1.31, 7.98, 49.98], [-2.54, 4.25, 48.59], [-3.25, 8.59, 48.15], [-0.18, 11.36, 48.07], [-4.04, 6.18, 47.33], [-3.28, 2.07, 47.01], [-2.48, 10.86, 46.75], [-5.14, 2.89, 45.25], [-2.22, 5.16, 44.91], [-1.32, 7.96, 44.87], [-2.1, 12.06, 44.28], [-3.2, 8.74, 43.19], [-0.13, 11.54, 42.6], [-3.09, 2.77, 42.56], [-4.01, 6.33, 42.23], [-2.74, 10.1, 40.82], [-2.04, 5.83, 40.46], [-5.11, 3.01, 40.16], [-1.25, 8.15, 39.5], [-2.04, 12.25, 39.2], [-2.74, 3.68, 38.84], [-0.16, 11.48, 37.44], [-3.09, 9.2, 37.1], [-3.98, 6.4, 37.05], [-3.2, 2.31, 36.47], [-2.1, 5.63, 35.37], [-5.17, 2.83, 34.79], [-2.22, 11.6, 34.74], [-1.29, 8.03, 34.41], [-2.5, 4.43, 32.91], [-3.3, 8.45, 32.67], [-0.15, 11.33, 32.36], [-4.05, 6.21, 31.59], [-3.26, 2.18, 31.48], [-2.5, 10.63, 31.16], [-5.22, 2.75, 29.67], [-2.08, 11.82, 28.73], [-0.05, 11.49, 27.08], [-3.12, 2.69, 27.1], [0.79, 7.87, 52.29], [-0.11, 5.14, 52.65], [-9.83, 8.12, 51.01], [-9.02, 10.55, 49.98], [-10.25, 6.82, 48.59], [0.61, 7.3, 48.15], [-7.88, 13.93, 48.07], [-0.19, 4.9, 47.33], [-10.99, 4.64, 47.01], [1.37, 9.57, 46.75], [-1.29, 1.61, 45.25], [-9.93, 7.73, 44.91], [-9.03, 10.53, 44.87], [1.76, 10.77, 44.28], [0.66, 7.45, 43.19], [-7.84, 14.11, 42.6], [-10.79, 5.34, 42.56], [-0.16, 5.05, 42.23], [1.11, 8.81, 40.82], [-9.75, 8.4, 40.46], [-1.25, 1.72, 40.16], [-8.96, 10.72, 39.5], [1.81, 10.96, 39.2], [-10.45, 6.25, 38.84], [-7.87, 14.05, 37.44], [0.77, 7.91, 37.1], [-0.13, 5.12, 37.05], [-10.91, 4.88, 36.47], [-9.81, 8.2, 35.37], [-1.32, 1.54, 34.79], [1.64, 10.31, 34.74], [-9.0, 10.6, 34.41], [-10.2, 7.01, 32.9], [0.58, 7.23, 32.63], [-7.87, 13.95, 32.34], [-0.18, 4.96, 31.58], [-10.93, 4.77, 31.42], [1.36, 9.43, 31.07], [-1.34, 1.67, 29.67], [1.89, 10.78, 28.69], [-7.64, 14.54, 27.08], [-10.47, 5.84, 27.47]], "relaxed_positions_A": [[-7.7, 7.71, 8.04], [-5.78, 5.77, 7.83], [-5.78, 5.78, 10.57], [-7.71, 7.71, 10.67], [-7.71, 7.71, 13.36], [-5.78, 5.78, 13.36], [-5.78, 5.78, 16.09], [-7.71, 7.71, 16.09], [-7.71, 7.71, 18.81], [-5.78, 5.78, 18.81], [-5.77, 5.8, 21.58], [-7.72, 7.71, 21.52], [-7.71, 3.88, 24.06], [-5.77, 5.82, 24.34], [-7.7, 11.56, 8.04], [-5.78, 9.63, 7.83], [-5.78, 9.64, 10.57], [-7.71, 11.56, 10.67], [-7.71, 11.56, 13.36], [-5.78, 9.64, 13.36], [-5.78, 9.64, 16.09], [-7.71, 11.56, 16.09], [-7.71, 11.56, 18.81], [-5.78, 9.64, 18.81], [-5.77, 9.66, 21.62], [-7.71, 11.55, 21.49], [-7.7, 7.74, 24.13], [-5.82, 9.64, 24.38], [-7.7, 15.41, 8.04], [-5.78, 13.48, 7.83], [-5.78, 13.49, 10.57], [3.85, 11.56, 10.67], [-7.71, 15.42, 13.36], [-5.78, 13.49, 13.36], [-5.78, 13.49, 16.09], [-7.71, 15.42, 16.09], [3.85, 11.56, 18.81], [-5.78, 13.49, 18.81], [-5.77, 13.48, 21.55], [-0.0, 0.01, 21.56], [-7.7, 11.56, 24.11], [-5.75, 13.5, 24.21], [-3.85, 7.71, 8.04], [-1.92, 5.77, 7.83], [-1.93, 5.78, 10.57], [-3.86, 7.71, 10.67], [-3.85, 7.71, 13.36], [-1.93, 5.78, 13.36], [-1.93, 5.78, 16.09], [-3.85, 7.71, 16.09], [-3.85, 7.71, 18.81], [-1.93, 5.78, 18.81], [-1.93, 5.79, 21.59], [-3.86, 7.71, 21.51], [-3.85, 3.94, 24.1], [-1.93, 5.78, 24.37], [-3.85, 11.56, 8.04], [-1.92, 9.63, 7.83], [-1.93, 9.64, 10.57], [-3.86, 11.56, 10.67], [-3.85, 11.56, 13.36], [-1.93, 9.64, 13.36], [-1.93, 9.64, 16.09], [-3.85, 11.56, 16.09], [-3.85, 11.56, 18.81], [-1.93, 9.64, 18.81], [-1.94, 9.66, 21.62], [-3.83, 11.57, 21.58], [-3.87, 7.73, 24.12], [-1.98, 9.6, 24.36], [-7.7, 3.85, 8.04], [-1.92, 13.48, 7.83], [-5.78, 1.93, 10.57], [-7.71, 3.85, 10.67], [-7.71, 3.85, 13.36], [-1.93, 13.49, 13.36], [-1.93, 13.49, 16.09], [-7.71, 3.85, 16.09], [-7.71, 3.85, 18.81], [-1.93, 13.49, 18.81], [-1.91, 13.48, 21.59], [-7.68, 3.87, 21.48], [-3.87, 11.58, 24.34], [-5.72, 2.02, 24.38], [0.01, 3.85, 8.04], [-9.63, 5.77, 7.83], [-9.64, 5.78, 10.57], [-0.0, 3.85, 10.67], [0.0, 3.85, 13.36], [-9.64, 5.78, 13.36], [-9.64, 5.78, 16.09], [0.0, 3.85, 16.09], [0.0, 3.85, 18.81], [-9.64, 5.78, 18.81], [-9.64, 5.77, 21.58], [0.0, 3.84, 21.52], [-7.72, 15.29, 24.27], [-9.6, 5.77, 24.41], [0.01, 7.71, 8.04], [-9.63, 9.63, 7.83], [-9.64, 9.64, 10.57], [-0.0, 7.71, 10.67], [0.0, 7.71, 13.36], [-9.64, 9.64, 13.36], [-9.64, 9.64, 16.09], [0.0, 7.71, 16.09], [0.0, 7.71, 18.81], [-9.64, 9.64, 18.81], [1.92, 5.78, 21.6], [-0.02, 7.7, 21.5], [0.02, 3.89, 24.12], [1.91, 5.77, 24.38], [0.01, 11.56, 8.04], [1.93, 9.63, 7.83], [1.93, 9.64, 10.57], [-0.0, 11.56, 10.67], [0.0, 11.56, 13.36], [1.93, 9.64, 13.36], [1.93, 9.64, 16.09], [0.0, 11.56, 16.09], [0.0, 11.56, 18.81], [1.93, 9.64, 18.81], [1.92, 9.63, 21.59], [0.01, 11.58, 21.6], [-0.02, 7.7, 24.11], [1.89, 9.55, 24.27], [-3.85, 3.85, 8.04], [-1.92, 1.92, 7.83], [-1.93, 1.93, 10.57], [-3.86, 3.85, 10.67], [-3.85, 3.85, 13.36], [-1.93, 1.93, 13.36], [-1.93, 1.93, 16.09], [-3.85, 3.85, 16.09], [-3.85, 3.85, 18.81], [-1.93, 1.93, 18.81], [-1.91, 1.9, 21.58], [-3.83, 3.85, 21.51], [-0.01, 11.48, 24.32], [-1.83, 1.93, 24.44], [-6.93, 10.41, 52.29], [-7.83, 7.68, 52.64], [-5.99, 6.8, 51.01], [-5.18, 9.23, 49.97], [-6.4, 5.51, 48.58], [-7.11, 9.84, 48.14], [-4.04, 12.62, 48.06], [-7.9, 7.44, 47.33], [-7.14, 3.32, 47.0], [-6.35, 12.12, 46.74], [-9.01, 4.15, 45.25], [-6.08, 6.42, 44.91], [-5.18, 9.22, 44.87], [-5.96, 13.31, 44.28], [-7.06, 9.99, 43.19], [-3.99, 12.8, 42.6], [-6.95, 4.03, 42.56], [-7.87, 7.59, 42.22], [-6.61, 11.36, 40.82], [-5.9, 7.08, 40.46], [-8.97, 4.27, 40.15], [-5.12, 9.4, 39.49], [-5.91, 13.51, 39.2], [-6.6, 4.93, 38.83], [-4.02, 12.73, 37.43], [-6.95, 10.45, 37.09], [-7.85, 7.66, 37.05], [-7.06, 3.57, 36.47], [-5.96, 6.89, 35.36], [-9.03, 4.08, 34.78], [-6.08, 12.85, 34.74], [-5.16, 9.29, 34.4], [-6.36, 5.7, 32.89], [-7.15, 9.75, 32.65], [-4.06, 12.59, 32.3], [-7.88, 7.51, 31.55], [-7.09, 3.42, 31.49], [-6.46, 11.98, 31.09], [-8.95, 4.11, 29.66], [-5.99, 13.29, 28.68], [-4.05, 12.37, 27.15], [-6.85, 3.54, 27.16], [-3.07, 9.13, 52.29], [-3.98, 6.4, 52.64], [-2.13, 5.52, 51.01], [-1.32, 7.95, 49.97], [-2.55, 4.23, 48.58], [-3.26, 8.56, 48.14], [-0.19, 11.33, 48.06], [-4.05, 6.16, 47.33], [-3.29, 2.04, 47.0], [-2.49, 10.83, 46.74], [-5.15, 2.86, 45.25], [-2.23, 5.14, 44.91], [-1.33, 7.93, 44.87], [-2.11, 12.03, 44.28], [-3.21, 8.71, 43.19], [-0.14, 11.51, 42.6], [-3.1, 2.74, 42.56], [-4.02, 6.31, 42.22], [-2.75, 10.07, 40.82], [-2.05, 5.8, 40.46], [-5.12, 2.98, 40.15], [-1.26, 8.12, 39.49], [-2.05, 12.22, 39.2], [-2.75, 3.65, 38.83], [-0.17, 11.45, 37.43], [-3.1, 9.17, 37.09], [-3.99, 6.37, 37.05], [-3.21, 2.28, 36.47], [-2.11, 5.6, 35.36], [-5.18, 2.8, 34.78], [-2.23, 11.57, 34.74], [-1.3, 8.0, 34.4], [-2.51, 4.45, 32.88], [-3.3, 8.43, 32.68], [-0.13, 11.35, 32.35], [-4.05, 6.23, 31.55], [-3.28, 2.19, 31.46], [-2.5, 10.62, 31.17], [-5.24, 2.77, 29.63], [-2.07, 11.82, 28.75], [-0.06, 11.52, 27.09], [-3.13, 2.73, 27.13], [0.78, 7.84, 52.29], [-0.12, 5.12, 52.64], [-9.84, 8.09, 51.01], [-9.03, 10.52, 49.97], [-10.26, 6.8, 48.58], [0.6, 7.27, 48.14], [-7.9, 13.9, 48.06], [-0.2, 4.87, 47.33], [-11.0, 4.61, 47.0], [1.36, 9.55, 46.74], [-1.3, 1.58, 45.25], [-9.94, 7.71, 44.91], [-9.04, 10.5, 44.87], [1.75, 10.74, 44.28], [0.64, 7.42, 43.19], [-7.85, 14.08, 42.6], [-10.8, 5.31, 42.56], [-0.17, 5.02, 42.22], [1.1, 8.79, 40.82], [-9.76, 8.37, 40.46], [-1.26, 1.7, 40.15], [-8.97, 10.69, 39.49], [1.8, 10.94, 39.2], [-10.46, 6.22, 38.83], [-7.88, 14.02, 37.43], [0.76, 7.89, 37.09], [-0.14, 5.09, 37.05], [-10.92, 4.85, 36.47], [-9.82, 8.17, 35.36], [-1.33, 1.51, 34.78], [1.63, 10.28, 34.74], [-9.01, 10.57, 34.4], [-10.2, 7.02, 32.87], [0.58, 7.21, 32.64], [-7.88, 13.96, 32.35], [-0.19, 4.97, 31.55], [-10.93, 4.77, 31.42], [1.36, 9.42, 31.06], [-1.33, 1.68, 29.67], [1.89, 10.81, 28.7], [-7.63, 14.58, 27.07], [-10.52, 5.79, 27.51]], "largest_force_eV_per_A": 0.067}, "run_times": ["structure search with the learned potential PET-MAD and D3 (266 atoms): 411 s on 16 vCPUs (AMD EPYC).", "r²SCAN+rVV10 potentials and edges of a bulk crystal in our DFT code, 2 runs (2 to 28 atoms): 5 to 11 s each on 16 vCPUs (AMD EPYC).", "HSE06 band edges of a bulk crystal in our DFT code (2 atoms): 6 s on 16 vCPUs (AMD EPYC).", "HSE06 band edges of a bulk crystal in our DFT code (28 atoms): 13 s on 60 vCPUs (AMD EPYC).", "r²SCAN+rVV10 relaxation of a slab in our DFT code, 3 runs (126 to 266 atoms): 189 to 1,633 s each on 16 vCPUs (AMD EPYC).", "r²SCAN+rVV10 single point of a slab in our DFT code, 3 runs (126 to 266 atoms): 125 to 387 s each on 16 vCPUs (AMD EPYC, Intel Xeon)."]}